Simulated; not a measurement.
{"material": "Ia-3 Y₂O₃(110) on F-43m GaP(110)", "family": "junctions of semiconductors and insulators", "design": {"substrate": "GaP", "film": "Y2O3", "fit": 1}, "method": "One abrupt interface between two stoichiometric slabs in vacuum, at 0 K, with the film strained to the substrate. Indices are on the axes of each space group's standard setting. Each crystal was relaxed beforehand in r²SCAN+rVV10 in VASP. The learned potential PET-MAD ranked its faces and endings, and with D3 chose the arrangement, and but for magnetic metals and some other magnets set the film's thinning and inner displacements and each slab's far face, which DFT holds as they are. r²SCAN+rVV10 in our DFT code (PAW, 480 eV, dipole correction) relaxed up to 6 Å on each side of the interface, and the same atoms of each slab alone, for up to three pairs of endings. The values are those of the pair with the highest work of separation less the cost of its two cuts, which is the potential's less what the bare slabs gain in DFT. Band edges are those of the unstrained bulk crystals in HSE06, plus any spin–orbit shift from r²SCAN in VASP, lined up by the atoms' potentials in each slab's middle, and followed to the interface along any field there.", "check_against_measurements": {"summary": "The valence offsets were compared with published measurements on 103 pairs, whatever face was measured, and the conduction offsets on 40, many of them derived from measured gaps. They were 0.91 and 0.93 eV off (root mean square). Half of the valence offsets were within 0.38 eV, but 19 missed by over 1 eV, and the worst by 3.9 eV. Sorted afterwards, those with a face that is said to be made neutral by a partly filled plane, or with a warning of a field, did no better than predicting no change, and those with a gap of over 6 eV were about 1.2 eV off. The work and the dipole are unchecked. About a fifth of the library was added after this comparison: most of its magnets, ordered alloys and semimetals, every crystal of over 24 atoms, and those with Pr, Nd or a noble gas.", "properties": {"valence offset": {"bar": "missed, with a mean error in a change of 0.92 eV, against a bar of 0.35 and 1.76 for predicting no change", "least_change_taken_as_resolved": "0.95 eV"}, "conduction offset": {"bar": "missed, with a mean error in a change of 0.70 eV, against a bar of 0.35 and 1.42 for predicting no change", "least_change_taken_as_resolved": "0.95 eV"}}}, "known_limit": "Our DFT code often warns that a k-mesh, which is shifted off Γ, lacks the crystal's symmetry. For 107 bulk crystals with that warning, the HSE06 gaps were within 0.1 eV of VASP's. Its effect on the slabs is untested.", "warnings": ["Only those faces of Y₂O₃ that have small cells were tried, so it may have one of lower energy.", "Nothing tests how far the two crystals would react in time, or whether this interface could be grown. Other faces, endings or oxygen contents can give very different values."], "substrate": {"formula": "GaP", "space_group": "F-43m", "lattice_lengths_A": [5.434, 5.434, 5.434], "face": "(110)", "cells_in_the_ending": 1, "outer_planes_before_relaxing": "GaP, GaP at 1.9 Å", "on_the_relaxed_bare_face": "each element's outermost atom lies at a depth of 0.0 Å for P and 0.6 Å for Ga", "hse06_gap_eV": 2.21, "r2scan_rvv10_gap_without_spin_orbit_coupling_eV": 1.79, "spin_orbit_coupling_included": true, "bare_ionisation_energy_eV": 5.75, "bare_electron_affinity_eV": 3.54}, "film": {"formula": "Y2O3", "space_group": "Ia-3", "lattice_lengths_A": [10.585, 10.585, 10.585], "face": "(110)", "cells_in_the_ending": 1, "outer_planes_before_relaxing": "Y₃O₃, YO₃ at 0.4 Å, YO₃ at 1.9 Å, Y₃O₂ at 2.2 Å", "on_the_relaxed_bare_face": "each element's outermost atom lies at a depth of 0.0 Å for O and 0.1 Å for Y", "note": "The lattice lengths are the unstrained crystal's, and the bare levels the strained film's.", "hse06_gap_eV": 5.68, "r2scan_rvv10_gap_without_spin_orbit_coupling_eV": 4.61, "spin_orbit_coupling_included": true, "bare_ionisation_energy_eV": 6.0, "bare_electron_affinity_eV": 0.32}, "fit": "1 cell of Y₂O₃(110) on 4 of GaP(110), with [1-11] along [1-1-1], in 83.5 Å² and 180 atoms; the film is strained by +2.7% and +2.7% in the plane and −1.9% along its normal", "values": {"valence_offset_eV": -2.94, "conduction_offset_eV": 0.52, "work_of_separation_J_per_m2": 1.58, "shortest_distance_across_A": 1.9, "interface_dipole_eV": -2.69, "alignment": "straddling (type I), with the lower conduction edge in GaP and the higher valence edge in GaP"}, "standard_errors": {}, "definitions": {"valence_offset_eV": "The film's valence edge less the substrate's.", "conduction_offset_eV": "The film's conduction edge less the substrate's.", "work_of_separation_J_per_m2": "The energy to part the interface into two relaxed slabs, with the film still strained.", "shortest_distance_across_A": "The shortest distance between an atom of the substrate and one of the film.", "interface_dipole_eV": "How far joining raises the film's levels against the substrate's, from where a common vacuum level puts them."}, "search": ["the learned potential PET-MAD, with D3's dispersion, relaxed 32 placings of 2 pairs of endings, and has a work of separation of 1.59 J/m² for this one", "GaP ends, before relaxing and in one cell of its face, in GaP, GaP at 1.9 Å", "Y₂O₃ ends, before relaxing and in one cell of its face, in Y₃O₃, YO₃ at 0.4 Å, YO₃ at 1.9 Å, Y₃O₂ at 2.2 Å"], "other_endings": ["in the same DFT with Y₂O₃ ending in YO₃, Y₃O₂ at 0.4 Å, O at 0.6 Å, Y₃O₃ at 2.1 Å, which ranks 0.10 J/m² behind: valence offset −2.67 eV, conduction offset +0.80 eV, dipole −2.26 eV and work of separation 1.47 J/m², with a bare ionisation energy of 6.15 eV for Y₂O₃ and O–Ga nearest across (its joined cell's furthest atom, of Ga, moved 0.58 Å)"], "bonding": "shortest distance across 1.90 Å (O–Ga, the film's atom first); contacts within 1.17 times their covalent radii and 0.7 Å of both atoms' shortest: O–Ga 4.8 per nm² at 1.90–2.02 Å, Y–P 4.8 per nm² at 2.75–2.93 Å", "structure": {"cell_A": [[7.685, 5.434, 0.0], [-7.685, 5.434, 0.0], [0.0, 0.0, 50.4]], "symbols": "Ga P Ga P Ga P Ga P Ga P Ga P Ga P Ga P Ga P Ga P Ga P Ga P Ga P Ga P Ga P Ga P Ga P Ga P Ga P Ga P Ga P Ga P Ga P Ga P Ga P Ga P Ga P Ga P Ga P Ga P Ga P Ga P Ga P Ga P Ga P Ga P Ga P Ga P Ga P Ga P O Y O O Y Y O O Y O Y O O O Y Y O O O Y O Y O O Y Y O O Y O Y O O O Y Y O O O Y O Y O O Y Y O O Y O Y O O O Y Y O O O Y O Y O O Y Y O O Y O Y O O O Y Y O O O Y O Y O O Y Y O O Y O Y O O O Y Y O O O Y", "substrate_atoms": 80, "positions_from_the_learned_potential_A": [[-1.93, 7.77, 7.74], [-3.85, 6.64, 7.14], [-3.84, 5.44, 9.19], [5.76, 4.08, 9.27], [-1.92, 8.14, 11.2], [-3.84, 6.77, 11.17], [-3.84, 5.43, 13.1], [-1.92, 9.51, 13.1], [-1.92, 8.15, 15.02], [-3.84, 6.79, 15.02], [-3.84, 5.43, 16.94], [-1.92, 9.51, 16.94], [-1.92, 8.15, 18.87], [-3.84, 6.79, 18.87], [-3.83, 5.45, 20.83], [5.76, 4.08, 20.76], [-1.93, 8.23, 22.72], [-3.81, 6.77, 22.81], [-3.83, 5.16, 24.64], [5.74, 4.13, 24.64], [1.92, 2.34, 7.74], [-0.01, 1.2, 7.14], [-0.0, 0.0, 9.19], [1.92, 4.08, 9.27], [1.92, 2.7, 11.2], [-0.0, 1.34, 11.17], [0.0, 0.0, 13.1], [1.92, 4.08, 13.1], [1.92, 2.72, 15.02], [-0.0, 1.36, 15.02], [0.0, 0.0, 16.94], [1.92, 4.08, 16.94], [1.92, 2.72, 18.87], [-0.0, 1.36, 18.87], [0.0, 0.0, 20.8], [1.92, 4.08, 20.76], [1.95, 2.69, 22.65], [0.02, 1.35, 22.73], [0.05, 10.76, 24.63], [1.94, 4.02, 24.55], [1.92, 7.77, 7.74], [-0.01, 6.64, 7.14], [-0.0, 5.44, 9.19], [-5.77, 4.08, 9.27], [1.92, 8.14, 11.2], [-0.0, 6.77, 11.17], [0.0, 5.43, 13.1], [1.92, 9.51, 13.1], [1.92, 8.15, 15.02], [-0.0, 6.79, 15.02], [0.0, 5.43, 16.94], [1.92, 9.51, 16.94], [1.92, 8.15, 18.87], [-0.0, 6.79, 18.87], [-0.01, 5.45, 20.8], [-5.76, 4.1, 20.75], [1.89, 8.16, 22.64], [-0.03, 6.8, 22.74], [-0.01, 5.24, 24.54], [1.91, 9.39, 24.6], [-1.93, 2.34, 7.74], [3.84, 6.64, 7.14], [3.84, 5.44, 9.19], [-1.92, 4.08, 9.27], [-1.92, 2.7, 11.2], [3.84, 6.77, 11.17], [3.84, 5.43, 13.1], [-1.92, 4.08, 13.1], [-1.92, 2.72, 15.02], [3.84, 6.79, 15.02], [3.84, 5.43, 16.94], [-1.92, 4.08, 16.94], [-1.92, 2.72, 18.87], [3.84, 6.79, 18.87], [3.84, 5.43, 20.78], [-1.92, 4.08, 20.76], [-1.91, 2.7, 22.64], [3.82, 6.82, 22.67], [3.78, 5.42, 24.55], [-1.9, 3.9, 24.62], [1.73, 6.28, 43.26], [-3.51, 4.91, 43.05], [-1.88, 6.36, 43.19], [5.57, 5.63, 43.02], [-0.02, 5.02, 42.89], [-0.05, 10.39, 42.87], [-5.65, 4.1, 42.96], [1.66, 3.55, 42.68], [3.43, 5.01, 42.73], [-1.92, 3.57, 42.67], [1.65, 7.72, 41.59], [0.19, 1.03, 41.39], [-3.96, 6.05, 41.31], [-0.35, 8.98, 41.31], [-1.99, 7.34, 41.21], [-1.99, 1.82, 41.31], [4.09, 3.51, 41.09], [0.02, 6.1, 41.0], [3.53, 6.48, 41.07], [2.12, 2.27, 40.99], [-2.09, 3.5, 39.68], [0.23, 10.4, 39.55], [2.04, 8.89, 39.61], [1.7, 3.88, 39.43], [3.79, 4.93, 39.35], [-3.9, 4.92, 39.33], [5.87, 5.99, 39.29], [-2.16, 6.41, 39.12], [-0.33, 4.91, 39.13], [-5.74, 6.34, 39.04], [-2.24, 2.21, 37.75], [4.03, 3.38, 37.7], [-0.13, 9.25, 37.69], [3.46, 6.34, 37.59], [1.86, 7.98, 37.53], [1.87, 2.58, 37.53], [0.27, 6.34, 37.47], [-3.83, 3.81, 37.36], [-0.31, 3.38, 37.36], [-1.72, 7.65, 37.3], [-5.92, 6.34, 36.01], [4.05, 4.9, 35.92], [5.88, 6.4, 35.93], [-2.14, 5.99, 35.79], [-0.06, 10.36, 35.69], [-0.06, 4.93, 35.7], [2.02, 3.86, 35.6], [1.69, 8.88, 35.46], [-4.16, 4.94, 35.47], [-1.88, 8.94, 35.38], [1.6, 2.2, 34.09], [0.19, 6.47, 34.03], [3.71, 6.03, 34.02], [-0.39, 3.51, 33.92], [-1.98, 1.87, 33.86], [-1.98, 7.27, 33.86], [-3.58, 3.5, 33.8], [0.01, 0.6, 33.7], [-4.15, 6.46, 33.69], [2.12, 7.64, 33.63], [-2.09, 8.94, 32.34], [0.21, 4.95, 32.25], [2.04, 3.44, 32.26], [1.7, 9.29, 32.11], [-3.9, 4.92, 32.03], [3.78, 4.92, 32.03], [-1.82, 5.99, 31.94], [5.53, 6.4, 31.79], [-0.32, 10.33, 31.8], [1.96, 6.34, 31.71], [-2.24, 7.64, 30.39], [-3.63, 3.38, 30.33], [-0.15, 3.82, 30.34], [-4.22, 6.32, 30.19], [1.86, 2.51, 30.24], [1.87, 8.0, 30.21], [0.27, 0.9, 30.12], [3.83, 3.83, 30.06], [-0.28, 8.81, 30.06], [-1.69, 2.19, 30.0], [1.78, 6.3, 28.61], [-3.6, 4.85, 28.54], [-1.8, 6.29, 28.6], [5.6, 5.97, 28.4], [-0.06, 4.87, 28.32], [-0.01, 10.28, 28.34], [2.09, 9.3, 28.27], [1.56, 3.32, 28.15], [3.57, 4.89, 28.15], [-1.86, 3.41, 28.0], [1.59, 7.61, 26.8], [0.16, 0.9, 26.36], [-3.87, 5.93, 26.41], [-0.31, 8.59, 27.13], [-1.93, 7.35, 26.59], [-1.93, 1.78, 26.58], [4.05, 3.11, 27.13], [0.0, 6.02, 26.27], [3.67, 6.43, 26.22], [2.23, 2.1, 26.51]], "relaxed_positions_A": [[-1.93, 7.77, 7.74], [-3.85, 6.64, 7.14], [-3.84, 5.44, 9.19], [5.76, 4.08, 9.27], [-1.92, 8.14, 11.2], [-3.84, 6.77, 11.17], [-3.84, 5.43, 13.1], [-1.92, 9.51, 13.1], [-1.92, 8.15, 15.02], [-3.84, 6.79, 15.02], [-3.84, 5.43, 16.94], [-1.92, 9.51, 16.94], [-1.92, 8.15, 18.87], [-3.84, 6.79, 18.87], [-3.83, 5.45, 20.82], [5.76, 4.08, 20.77], [-1.93, 8.23, 22.73], [-3.81, 6.77, 22.82], [-3.83, 5.17, 24.65], [5.74, 4.13, 24.67], [1.92, 2.34, 7.74], [-0.01, 1.2, 7.14], [-0.0, 0.0, 9.19], [1.92, 4.08, 9.27], [1.92, 2.7, 11.2], [-0.0, 1.34, 11.17], [0.0, 0.0, 13.1], [1.92, 4.08, 13.1], [1.92, 2.72, 15.02], [0.0, 1.36, 15.02], [0.0, 0.0, 16.94], [1.92, 4.08, 16.94], [1.92, 2.72, 18.87], [0.0, 1.36, 18.87], [-0.0, 0.01, 20.8], [1.92, 4.08, 20.77], [1.95, 2.69, 22.66], [0.02, 1.35, 22.74], [0.06, 10.78, 24.64], [1.94, 4.01, 24.58], [1.92, 7.77, 7.74], [-0.01, 6.64, 7.14], [-0.0, 5.44, 9.19], [-5.77, 4.08, 9.27], [1.92, 8.14, 11.2], [-0.0, 6.77, 11.17], [0.0, 5.43, 13.1], [1.92, 9.51, 13.1], [1.92, 8.15, 15.02], [0.0, 6.79, 15.02], [0.0, 5.43, 16.94], [1.92, 9.51, 16.94], [1.92, 8.15, 18.87], [0.0, 6.79, 18.87], [-0.01, 5.45, 20.81], [-5.76, 4.09, 20.77], [1.89, 8.16, 22.66], [-0.03, 6.8, 22.75], [-0.0, 5.25, 24.56], [1.91, 9.39, 24.63], [-1.93, 2.34, 7.74], [3.84, 6.64, 7.14], [3.84, 5.44, 9.19], [-1.92, 4.08, 9.27], [-1.92, 2.7, 11.2], [3.84, 6.77, 11.17], [3.84, 5.43, 13.1], [-1.92, 4.08, 13.1], [-1.92, 2.72, 15.02], [3.84, 6.79, 15.02], [3.84, 5.43, 16.94], [-1.92, 4.08, 16.94], [-1.92, 2.72, 18.87], [3.84, 6.79, 18.87], [3.84, 5.43, 20.78], [-1.92, 4.08, 20.77], [-1.91, 2.7, 22.65], [3.82, 6.82, 22.68], [3.79, 5.43, 24.56], [-1.9, 3.9, 24.64], [1.72, 6.3, 43.26], [-3.52, 4.92, 43.05], [-1.89, 6.38, 43.19], [5.56, 5.65, 43.02], [-0.03, 5.03, 42.88], [-0.06, 10.41, 42.87], [-5.66, 4.11, 42.96], [1.65, 3.57, 42.68], [3.42, 5.03, 42.73], [-1.93, 3.58, 42.67], [1.64, 7.74, 41.59], [0.18, 1.04, 41.39], [-3.97, 6.07, 41.31], [-0.36, 8.99, 41.31], [-2.0, 7.36, 41.21], [-2.0, 1.84, 41.31], [4.08, 3.53, 41.09], [0.01, 6.12, 41.0], [3.52, 6.49, 41.07], [2.11, 2.29, 40.99], [-2.1, 3.51, 39.68], [0.22, 10.41, 39.55], [2.03, 8.91, 39.61], [1.69, 3.9, 39.43], [3.78, 4.95, 39.35], [-3.9, 4.94, 39.33], [5.86, 6.01, 39.29], [-2.16, 6.43, 39.12], [-0.34, 4.92, 39.13], [-5.75, 6.36, 39.04], [-2.25, 2.22, 37.75], [4.02, 3.4, 37.7], [-0.14, 9.27, 37.69], [3.45, 6.36, 37.59], [1.85, 7.99, 37.53], [1.86, 2.59, 37.53], [0.26, 6.36, 37.47], [-3.83, 3.83, 37.36], [-0.32, 3.4, 37.36], [-1.73, 7.66, 37.3], [-5.93, 6.35, 36.0], [4.04, 4.92, 35.92], [5.87, 6.42, 35.93], [-2.15, 6.0, 35.79], [-0.07, 10.37, 35.69], [-0.07, 4.94, 35.69], [2.01, 3.88, 35.6], [1.68, 8.89, 35.46], [-4.17, 4.96, 35.46], [-1.89, 8.96, 35.38], [1.59, 2.22, 34.09], [0.18, 6.49, 34.03], [3.7, 6.05, 34.02], [-0.4, 3.52, 33.92], [-1.99, 1.89, 33.86], [-1.99, 7.29, 33.86], [-3.59, 3.52, 33.79], [0.0, 0.61, 33.7], [-4.16, 6.48, 33.69], [2.11, 7.66, 33.63], [-2.1, 8.96, 32.34], [0.2, 4.96, 32.25], [2.03, 3.46, 32.26], [1.69, 9.31, 32.11], [-3.91, 4.94, 32.02], [3.77, 4.94, 32.02], [-1.83, 6.0, 31.94], [5.52, 6.42, 31.79], [-0.33, 10.35, 31.8], [1.96, 6.36, 31.71], [-2.25, 7.66, 30.37], [-3.63, 3.4, 30.35], [-0.15, 3.83, 30.36], [-4.23, 6.34, 30.2], [1.86, 2.54, 30.23], [1.86, 8.02, 30.2], [0.27, 0.91, 30.14], [3.82, 3.85, 30.07], [-0.29, 8.83, 30.08], [-1.69, 2.2, 29.99], [1.77, 6.31, 28.64], [-3.59, 4.86, 28.54], [-1.8, 6.29, 28.62], [5.6, 5.98, 28.42], [-0.06, 4.88, 28.32], [-0.01, 10.3, 28.34], [2.09, 9.32, 28.29], [1.55, 3.33, 28.15], [3.57, 4.9, 28.15], [-1.87, 3.42, 28.01], [1.58, 7.61, 26.81], [0.16, 0.91, 26.39], [-3.86, 5.94, 26.42], [-0.31, 8.59, 27.17], [-1.93, 7.36, 26.59], [-1.94, 1.79, 26.57], [4.06, 3.09, 27.2], [0.01, 6.04, 26.28], [3.67, 6.43, 26.25], [2.23, 2.1, 26.53]], "largest_force_eV_per_A": 0.057}, "run_times": ["structure search with the learned potential PET-MAD and D3 (180 atoms): 308 s on 16 vCPUs (Intel Xeon).", "r²SCAN+rVV10 potentials and edges of a bulk crystal in our DFT code, 2 runs (2 to 40 atoms): 3 to 9 s each on 16 vCPUs (AMD EPYC).", "HSE06 band edges of a bulk crystal in our DFT code (2 atoms): 8 s on 16 vCPUs (Intel Xeon).", "HSE06 band edges of a bulk crystal in our DFT code (40 atoms): 12 s on 60 vCPUs (AMD EPYC).", "r²SCAN+rVV10 relaxation of a slab in our DFT code, 5 runs (80 to 180 atoms): 26 to 297 s each on 16 vCPUs (AMD EPYC).", "r²SCAN+rVV10 single point of a slab in our DFT code, 2 runs (180 atoms): 190 to 192 s each on 60 vCPUs (Intel Xeon).", "r²SCAN+rVV10 single point of a slab in our DFT code, 3 runs (80 to 100 atoms): 61 to 77 s each on 16 vCPUs (AMD EPYC)."]}